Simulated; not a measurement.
{"formula": "Cs2TlF5", "space_group": "C2/m", "property": "orbital make-up of the electronic states", "method": {"name": "r²SCAN, with Löwdin's projections of the states", "program": "our DFT code", "known_error": "In our tests on 61 crystals, our DFT code and VASP agreed within 0.05 eV on a centre and 1 point on a share nine times in ten, but another choice of orbitals often changes a share by 10 to 60% of itself, and typically moves a centre by 0.1 eV, or by 0.3 for an early metal's d and 0.7 for a metal's p."}, "notes": ["Our DFT code projects the states on free atoms' orbitals, made orthogonal by Löwdin's method, and our own script averages over energy, so counts and shares are approximate.", "A shell's centre is the mean energy of the middle 80% of its filled states, over all its element's atoms, and its marks are the means around their 10% and 90% points. Its count includes its share of the bonds, so a formally empty shell has one too.", "What a shell has below the lowest energy that is counted, as in the 2s bands of N, O and F, is left out, so its count can be short.", "Energies are from the valence-band top, and states are counted down to −12 eV, or −17 for Cs 5p and Tl 6s. A shell may have gaps between its marks, so its centre is a mean and needn't be a level. Weight in a distant band can pull a mark far out, and the centre too.", "The shares of the highest filled and the lowest empty state are means over any states that are degenerate with them. Those within 0.3 eV can differ, since a flatter band nearby can outweigh that state.", "The rest of the states lies in shells that aren't named, such as most elements' outer s, or in no orbital, as between the atoms. Most metals' empty p shells aren't projected on, so their neighbours' counts and shares take in part of that weight.", "The empty d shell of Cs isn't projected on, so the other atoms' shares take in part of that weight.", "These states are calculated without spin–orbit coupling, which would split Cs 5p and Tl 6p.", "The remaining notes are on the crystal's structure and ground state.", "The gap of a halide in r²SCAN is typically 25 to 35% too narrow, by our tests."], "structure": {"cell": {"a": 14.717, "b": 6.436, "c": 8.101, "beta": 119.4}, "sites": [["Cs", "4i", 0.0274, 0, 0.7618], ["Cs", "4i", 0.3278, 0, 0.7205], ["Tl", "4i", 0.3181, 0, 0.2243], ["F", "4e", 0.25, 0.25, 0], ["F", "4i", 0.1678, 0, 0.2081], ["F", "4i", 0.4422, 0, 0.1605], ["F", "8j", 0.1296, 0.2538, 0.5705]], "relaxed_in": "r²SCAN", "starting_structure": "a guess, made by putting other elements into another crystal's structure, and relaxing or resizing it with learned potentials"}, "values": {"filled_shells": {"Cs 5p": {"electrons_per_atom": 5.9, "centre_eV": -4.49, "lower_mark_eV": -4.8, "upper_mark_eV": -3.4}, "Tl 6s": {"electrons_per_atom": 0.6, "centre_eV": -4.25, "lower_mark_eV": -5.0, "upper_mark_eV": -3.3}, "Tl 6p": {"electrons_per_atom": 0.6, "centre_eV": -2.34, "lower_mark_eV": -4.6, "upper_mark_eV": -1.1}, "F 2p": {"electrons_per_atom": 5.7, "centre_eV": -1.0, "lower_mark_eV": -3.1, "upper_mark_eV": -0.3}}, "shares_within_0.3_eV_of_the_valence_band_top_percent": {"F 2p": 88, "the rest": 12}, "shares_within_0.3_eV_of_the_conduction_band_bottom_percent": {"Tl 6s": 45, "F 2p": 29, "Tl 6p": 1, "the rest": 25}, "shares_of_the_highest_filled_state_percent": {"F 2p": 87, "the rest": 13}, "shares_of_the_lowest_empty_state_percent": {"Tl 6s": 40, "F 2p": 27, "Tl 6p": 1, "the rest": 32}}, "ground_state": {"method": "r²SCAN", "program": "our DFT code", "energy_above_hull_meV_per_atom": 0, "magnetic_order": "none"}, "notes_on_the_results": {"notes": ["The highest energy at which Cs 5p holds most of the states is −4.00 eV, with no empty range between that and the next filled states.", "The remaining notes are on the crystal's structure and ground state.", "An estimate puts this formula's other structure higher. It rests on a stored DFT result in ABINIT's r²SCAN, shifted by a fit to the scale of our DFT code's r²SCAN. Only the shift depends on a structure that a learned potential relaxed."]}, "run_times": {"this_property": ["Our DFT code, r²SCAN single point with density of states (16 atoms, 100 k-points, 800-point k-mesh for the density of states): 32 s on 16 vCPUs (AMD EPYC)."]}}